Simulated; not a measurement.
{"formula": "Cu2Cr3HfSe8", "space_group": "R-3m", "property": "orbital make-up of the electronic states", "method": {"name": "r²SCAN, with Löwdin's projections of the states", "program": "our DFT code", "known_error": "In our tests on 61 crystals, our DFT code and VASP agreed within 0.05 eV on a centre and 1 point on a share nine times in ten, but another choice of orbitals often changes a share by 10 to 60% of itself, and typically moves a centre by 0.1 eV, or by 0.3 for an early metal's d and 0.7 for a metal's p."}, "notes": ["Our DFT code projects the states on free atoms' orbitals, made orthogonal by Löwdin's method, and our own script averages over energy, so counts and shares are approximate.", "A shell's centre is the mean energy of the middle 80% of its filled states, over all its element's atoms, and its marks are the means around their 10% and 90% points. Its count includes its share of the bonds, so a formally empty shell has one too.", "Energies are from the Fermi level, and states are counted down to −12 eV, or −17 for Cr 3d, Hf 5d and Se 4p. A shell may have gaps between its marks, so its centre is a mean and needn't be a level. Weight in a distant band can pull a mark far out, and the centre too.", "Densities of states are of both spins, and are converged to about 5%, except beside narrow peaks and in dips. Those at the Fermi level are averaged over about 0.1 eV, so beside a steep edge they take in its tail.", "The rest of the states lies in shells that aren't named, such as most elements' outer s, or in no orbital, as between the atoms. Most metals' empty p shells aren't projected on, so their neighbours' counts and shares take in part of that weight.", "These states are calculated without spin–orbit coupling, which would split Hf 5d and Se 4p.", "The remaining notes are on the crystal's structure and ground state.", "Without a U, r²SCAN can turn an insulating sulfide or selenide with moments into a metal, as r²SCAN did GaV₄S₈ in our tests, though most such metals had no gap in HSE06 either.", "r²SCAN can give a metal moments that are too large, or that the real one lacks, and can choose the wrong order."], "caution": "The crystal's structure or ground state is in some doubt; see the notes after the results.", "values": {"filled_shells": {"Cu 3d": {"electrons_per_atom": 9.7, "centre_eV": -2.01, "lower_mark_eV": -3.6, "upper_mark_eV": -0.8}, "Cr 3d": {"electrons_per_atom": 4.7, "centre_eV": -2.16, "lower_mark_eV": -4.6, "upper_mark_eV": -0.9}, "Hf 5d": {"electrons_per_atom": 2.6, "centre_eV": null, "lower_mark_eV": null, "upper_mark_eV": -1.1}, "Se 4p": {"electrons_per_atom": 4.6, "centre_eV": -3.06, "lower_mark_eV": -5.0, "upper_mark_eV": -0.9}}, "states_at_the_fermi_level_per_eV_per_atom": 0.31, "mean_states_per_eV_per_atom_in_ranges_from_the_fermi_level": {"−1.5 to 0 eV": 0.93, "−0.3 to 0 eV": 0.4, "0 to 0.3 eV": 0.2, "0 to 1.5 eV": 0.15}, "shares_at_the_fermi_level_percent": {"Se 4p": 63, "Cu 3d": 18, "Cr 3d": 13, "Hf 5d": 2, "the rest": 3}, "states_at_the_fermi_level_per_eV_per_atom_of_its_element": {"Cu 3d": 0.4, "Cr 3d": 0.19, "Hf 5d": 0.098, "Se 4p": 0.34}}, "structure": {"cell": {"a": 7.492, "c": 18.017}, "sites": [["Cu", "6c", 0, 0, 0.3733], ["Cr", "9d", 0.5, 0, 0.5], ["Hf", "3a", 0, 0, 0], ["Se", "6c", 0, 0, 0.2415], ["Se", "18h", 0.1622, 0.8378, 0.0889]], "relaxed_in": "r²SCAN", "starting_structure": "a guess, made by putting other elements into another crystal's structure, and relaxing or resizing it with learned potentials"}, "ground_state": {"method": "r²SCAN", "program": "our DFT code", "energy_above_hull_meV_per_atom": 6, "magnetic_order": "ferromagnetic", "kind_of_order_is_decided_in_this_method": false}, "notes_on_the_results": {"notes": ["Part of Hf 5d lies far down, among the s bands, which pull its lower mark down to −11.3 eV, and can pull its centre too, which comes out at −3.83 eV, so neither is given as a value.", "Within 1.5 eV of the Fermi level the density of states, per eV and atom and averaged over about 0.1 eV, is highest (1.88) at −1.40 eV. It stays above half of that from −2.63 to −0.78 eV, which reaches beyond those 1.5 eV. Unaveraged, it is under 0.002, as in a gap or a very light band, from about +0.58 to +0.83 eV.", "The remaining notes are on the crystal's structure and ground state.", "The magnetic order is undecided, since the lowest states are too close to rank with confidence."]}, "run_times": {"this_property": ["Our DFT code, r²SCAN single point with density of states (14 atoms, 6×6×6 k-mesh, 11×11×11 k-mesh for the density of states, spin-polarised): 1.8 min on 16 vCPUs (AMD EPYC)."]}}